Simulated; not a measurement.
{"formula": "Ra2LuBiO6", "space_group": "Fm-3m", "property": "Bader charges", "method": {"name": "r²SCAN, with Bader's analysis of the density", "program": "our DFT code", "known_error": "In our tests on over 100 crystals, our DFT code's and VASP's mean charges of an element differed by 0.01 e in the median, and by about 0.3 e at most, in perchlorates, where our DFT code's match a calculation with all the electrons."}, "notes": ["A Bader charge is not an oxidation state: in a salt it's usually smaller, and in an alloy it also counts how the atoms share the space.", "Our own script averages the atoms' charges, and gives any maximum of the density on a bond between two like atoms of a non-metal or metalloid to those atoms.", "The values leave out spin–orbit coupling.", "The remaining notes are on the crystal's structure and ground state.", "Nearly all the compounds of Ra from which the hull is built are copies of like elements' compounds, so a missing competing phase is likelier than usual.", "The gap in r²SCAN is typically 20 to 30% too narrow, by our tests."], "structure": {"cell": {"a": 8.616}, "sites": [["Ra", "8c", 0.25, 0.25, 0.25], ["Lu", "4a", 0, 0, 0], ["Bi", "4b", 0.5, 0.5, 0.5], ["O", "24e", 0.2549, 0, 0]], "relaxed_in": "r²SCAN", "starting_structure": "a guess, made by putting other elements into another crystal's structure, with its cell estimated from like compounds, by learned potentials and a fit to DFT's volumes"}, "values": {"mean_charges_e": {"Ra": 1.62, "Lu": 2.19, "Bi": 2.58, "O": -1.33}, "mean_basin_volumes_Å3": {"Ra": 25.8, "Lu": 11.4, "Bi": 12.2, "O": 14.1}}, "ground_state": {"method": "r²SCAN", "program": "our DFT code", "energy_above_hull_meV_per_atom": 0, "magnetic_order": "none"}, "run_times": {"this_property": ["Our DFT code, r²SCAN single point with Bader charges (10 atoms, 6×6×6 k-mesh): 9 s on 4 vCPUs (Intel Xeon)."]}}